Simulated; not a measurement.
{"property": "nucleation of a metal on a surface: a small cluster", "metal": "Ta", "atoms": 3, "substrate": "bare C54-TiSi₂(001)", "series": ["Ta clusters on bare C54-TiSi₂(001), by the number of atoms", "Clusters of 3 atoms on bare C54-TiSi₂(001), by the metal", "Clusters of 3 Ta atoms, by the substrate"], "slab": "The slab was cut from the bulk crystal, with 4 atomic layers. The lowest 2 are held at the bulk's places. Its cell has 96 atoms. This four-layer slab takes a slight (2×1) distortion, which is calculated and not a measured one. This clean face is only metastable. ", "method": "Plane-wave PAW DFT, with a dipole correction, a 3×3 k-mesh and 0.15 eV of Gaussian smearing, from which the energies are extrapolated to none. r²SCAN+rVV10 (cutoff 450 eV) chose the structures. RPBE (420 eV) and PBEsol (420 eV) relaxed those again wherever they give a value, with no wider search. All are on r²SCAN+rVV10's lattice. In the DFT code each final energy had a search for lower electronic states with collinear spins, which doesn't try every magnetic order. There is no spin–orbit, zero-point or thermal term, and no vibrations were calculated. The free atom is in each method's lowest state, which needn't be the real atom's.", "search": "The learned potentials PET-MAD-S v1.6.0 and PET-OMat-S v1.0.0 (with D3) and a third one relaxed 594 random, grown and altered starts, some of them as deep as the lone adatom, and any that split or came within 4.3 Å of its periodic image was dropped. r²SCAN+rVV10 at 450 eV on a 2×2 k-mesh shifted off Γ began to relax 16 of their low structures, and went on with 4, of which 3 had the full settings. A potential also chose some of the relaxations' steps, but every structure here ends on DFT's own forces (at most 0.06 eV/Å, or 0.08 in the other relaxed methods). The lone adatom was relaxed from a structure that another search had found.", "definitions": "On the learned potentials most of this metal's clusters break bonds of this surface, so flat and heaped ones aren't compared. The energies are of the lowest structure that was met by relaxing clusters onto the surface, and include any reaction, so the binding against free atoms is only a lower bound. A positive binding is a gain.", "known_errors": "This method missed our own marks against measurements. In r²SCAN+rVV10, dimers' binding on metals had a median error of 47% (0.09 eV; always guessing the measured median gives 34%), too strong in 6 of 14, with the right sign in 10 of 11 changes over 0.1 eV. Lone atoms' binding, nearly all on metals, had a median error of 26% (0.53 eV; always guessing the measured median gives 15%), too strong in 21 of 26, with the right sign in 48 of 62 changes over 0.1 eV. Whether the flat cluster of six is the lower gave the observed wetting in 50 of 59 pairs, and wrongly said 'wets' in 9 and 'does not wet' in 0, while guessing that metals alone are wetted gets 50. No nitride, silica or passivated face was among these. A search of twice the effort from another seed, on 5 random pairs of this sort, ended over 0.1 eV lower for 3 of 10 structures and as much higher for 1 (by at most 0.6 eV, or 4% of that one's binding against free atoms).", "doubts": ["Some of these results are doubtful; see the notes after them."], "energies_eV": {"binding per atom, against lone adatoms": {"r²SCAN+rVV10": -1.2, "RPBE": -1.08, "PBEsol": -0.7}, "energy per atom over the bulk metal": {"r²SCAN+rVV10": -0.37, "RPBE": -0.07, "PBEsol": 0.02}, "binding per atom, against free atoms": {"r²SCAN+rVV10": 8.67, "RPBE": 7.55, "PBEsol": 8.91}}, "agreement_on_the_sign": {"binding per atom, against lone adatoms": "all 3 methods agree"}, "structures_in_r²SCAN+rVV10": {"surface_cell_ang": [[12.55, 0.0], [-1.76, 12.49]], "lowest": {"shape": "planar", "distances_between_neighbours_ang": [2.74, 3.26], "each_atom's_nearest_in_the_slab_ang": ["Si 2.52, Si 2.53, Si 2.62, Si 2.62, Si 2.63, Ti 2.78", "Si 2.49, Si 2.57, Si 2.62, Si 2.63, Si 2.63, Si 2.72", "Si 2.53, Si 2.57, Si 2.61, Ti 2.71, Si 2.75, Si 2.83"], "heights_over_the_clean_slab's_highest_atom_but_H_ang": [-0.11, -0.08, 0.09], "slab_bonds_parted": {"Si–Si": 13, "Si–Ti": 11, "Ti–Ti": 1}, "largest_move_of_a_slab_atom_but_H_ang": 2.41, "bader_charge_e": 2.25, "atoms'_Hirshfeld_moments_muB": [0.0, 0.0, 0.0], "moment_of_the_cell_muB": 0.0, "work_function_eV": 4.61, "binding_within_the_cluster_lifted_off_and_frozen_eV": 4.05, "binding_of_that_frozen_cluster_to_the_slab_eV": 21.96, "distance_to_its_periodic_image_ang": 8.5, "atoms_from_its_middle_ang": ["Ta 1.55 2.53 -0.08", "Ta -0.60 0.09 -0.05", "Ta -0.95 -2.62 0.12"], "nearest_slab_atoms_ang": ["Si -0.97 2.55 0.13", "Si 2.89 2.76 -2.20", "Si -3.48 -2.68 0.14", "Si 0.84 -1.43 1.52", "Si -0.71 -1.38 -2.16", "Si 2.11 4.91 0.87", "Si -2.87 -0.72 0.98", "Si 0.17 3.41 -2.12", "Si -1.69 1.29 -2.12", "Si 3.98 3.55 -0.01", "Ti -2.37 -4.93 -0.07", "Si 2.10 -0.25 -0.06", "Si 0.41 -5.01 0.08", "Ti 1.02 0.84 -2.21", "Si -2.53 -3.36 -2.11", "Ti 0.14 -3.89 -2.20", "Ti -3.22 1.52 0.05", "Ti -0.30 4.88 0.05", "Ti 2.21 -3.04 0.00", "Ti 4.44 0.91 -0.17"]}}, "lone_adatom": {"binding_against_the_free_atom_eV": {"r²SCAN+rVV10": 9.87, "RPBE": 8.62, "PBEsol": 9.61}, "in_r²SCAN+rVV10": {"each_atom's_nearest_in_the_slab_ang": ["Si 2.49, Si 2.59, Si 2.63, Si 2.65, Ti 2.73, Si 2.74"], "heights_over_the_clean_slab's_highest_atom_but_H_ang": [-0.15], "slab_bonds_parted": {"Si–Si": 10, "Si–Ti": 5, "Ti–Ti": 1}, "largest_move_of_a_slab_atom_but_H_ang": 1.72, "bader_charge_e": 0.75, "atoms'_Hirshfeld_moments_muB": [0.0], "moment_of_the_cell_muB": 0.0, "work_function_eV": 4.44}}, "free_atom's_unpaired_electrons": {"r²SCAN+rVV10": 3.0, "RPBE": 3.0, "PBEsol": 3.0}, "bulk_metal_cohesive_energy_eV": {"r²SCAN+rVV10": 8.31, "RPBE": 7.48, "PBEsol": 8.93}, "clean_slab_in_r²SCAN+rVV10": {"work_function_eV": 3.84}, "other_runs": "Those of the lone adatom, the clean slab and the other references are in this pair's record of two atoms, and each smaller cluster's in its own.", "notes_on_the_results": {"doubts": ["Under the lone adatom, a slab atom over 4.5 Å away moved by 1.5 Å, so its energy may include a change of the surface itself.", "Under the lowest cluster of 2, a slab atom over 4.5 Å away moved by 1.3 Å, so its energy may include a change of the surface itself.", "Under the lowest cluster, a slab atom over 4.5 Å away moved by 1.4 Å, so its energy may include a change of the surface itself.", "On the learned potentials, bonds of the slab parted under 78% of the clusters of four that were let down on it. Such structures are many, so a lower one may well have been missed, for the lone adatom too."]}, "run_times": ["relaxations with a learned potential, and not DFT, 2 runs (99 atoms): 14 to 15 s each on one shared H100.", "search for a cluster's structures on the learned potential PET-MAD-S v1.6.0 (99 atoms): 1,095 s on 8 vCPUs (AMD EPYC).", "search for a cluster's structures on the learned potential PET-OMat-S v1.0.0 (99 atoms): 559 s on 8 vCPUs (Intel Xeon).", "r²SCAN+rVV10 points of a first look at a cluster, in the DFT code, 4 runs (99 atoms): 11 to 12 s each on one H100.", "r²SCAN+rVV10 points of a first look at a cluster (first steps chosen on PET-MAD-S v1.6.0, corrected to them), in the DFT code, 7 runs (99 atoms): 18 to 29 s each on one H100.", "r²SCAN+rVV10 points of a first look at a cluster (first steps chosen on PET-OMat-S v1.0.0, corrected to them), in the DFT code, 5 runs (99 atoms): 17 to 42 s each on one H100.", "r²SCAN+rVV10 points that relax a cluster (first steps chosen on PET-OMat-S v1.0.0, corrected to them), in the DFT code (99 atoms): 27 s on one H100.", "r²SCAN+rVV10 points that relax a cluster, with the search for lower states (first steps chosen on PET-OMat-S v1.0.0, corrected to them), in the DFT code (99 atoms): 45 s on one H100.", "search for a cluster's structures at the lone adatom's depth, on the learned potential PET-MAD-S v1.6.0, 2 runs (99 atoms): 151 to 174 s each on 16 vCPUs (Intel Xeon).", "search for a cluster's structures at the lone adatom's depth, on the learned potential PET-OMat-S v1.0.0, 2 runs (99 atoms): 179 to 184 s each on 16 vCPUs (AMD EPYC).", "r²SCAN+rVV10 points that relax a cluster (first steps chosen on PET-MAD-S v1.6.0, corrected to them), in the DFT code, 3 runs (99 atoms): 24 to 46 s each on one H100.", "r²SCAN+rVV10 points that relax a cluster, with the search for lower states (first steps chosen on PET-MAD-S v1.6.0, corrected to them), in the DFT code, 2 runs (99 atoms): 47 to 74 s each on one H100.", "RPBE points that relax a cluster, with the search for lower states (first steps chosen on PET-MAD-S v1.6.0, corrected to them), in the DFT code (99 atoms): 35 s on one H100.", "PBEsol points that relax a cluster, with the search for lower states (first steps chosen on PET-MAD-S v1.6.0, corrected to them), in the DFT code (99 atoms): 52 s on one H100.", "r²SCAN+rVV10 single points of a cluster lifted off its slab, with the search for lower states, in the DFT code (3 atoms): 25 s on one H100."]}